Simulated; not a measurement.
{"formula": "NbPt2Se3", "space_group": "P2_1/m", "property": "plasma frequency and Fermi velocity", "method": {"name": "r²SCAN+rVV10", "program": "The DFT code and BoltzTraP2 26.3.1", "known_error": "In our tests on 28 metals, its plasma frequencies missed the measured ones by 13% in the median and were mostly too high, most of all in the magnets Fe and FeSn, at 1.7 and 2.6 times the measured."}, "notes": ["BoltzTraP2 interpolated the bands from 1593 irreducible k-points. The sums over the Fermi surface are at 300 K, without spin–orbit coupling. The plasma frequency is Drude's, unscreened. All electrons are taken to have one mean free path λ, which isn't calculated. Correlations that make electrons heavier are left out."], "caution": "The crystal's structure or ground state is in some doubt; see the notes after the results.", "structure": {"cell": {"a": 7.271, "b": 3.604, "c": 10.689, "beta": 112.65}, "sites": [["Pt", "2e", 0.067, 0.25, 0.4341], ["Pt", "2e", 0.499, 0.25, 0.092], ["Nb", "2e", 0.2671, 0.25, 0.7033], ["Se", "2e", 0.6424, 0.25, 0.8167], ["Se", "2e", 0.6739, 0.25, 0.4792], ["Se", "2e", 0.8809, 0.25, 0.1766]], "relaxed_in": "r²SCAN+rVV10", "starting_structure": "a guess, made by putting other elements into a structure that a learned potential had relaxed, and scaling its cell"}, "values": {"plasma_frequency_eV": 2.37, "rms_fermi_velocity_1e5_m_per_s": 3.49, "resistivity_times_mean_free_path_1e-16_ohm_m2": 31.9, "lowest_plasma_frequency_eV": 1.13, "highest_plasma_frequency_eV": 3.23, "resistivity_times_mean_free_path_along_best_axis_1e-16_ohm_m2": 18.0, "resistivity_times_mean_free_path_along_worst_axis_1e-16_ohm_m2": 130}, "ground_state": {"method": "r²SCAN+rVV10", "program": "dft", "energy_above_hull_meV_per_atom": 216, "magnetic_order": "none"}, "notes_on_the_results": {"notes": ["The plasma frequency is 3.23 eV along b, 2.25 at 9° from [101] and 1.13 at 14° from [10−1], with a root mean square of 2.37. On their own k-mesh, these sums have 0.38 states per eV and atom at the Fermi level.", "The resistivity times λ is 18.0 × 10⁻¹⁶ Ω m² along b, 32.6 at 7° from [101] and 130 at 16° from [10−1], with a harmonic mean of 31.9.", "The remaining notes are on the crystal's structure and ground state.", "The crystal's relaxation moved far from the starting structure."]}, "run_times": {"this_property": ["r²SCAN+rVV10 single point with band energies, 8 runs (12 atoms, 168 k-points): from 12 s (bands at 231 k-points) to 36 s (bands at 796 k-points) on 16 vCPUs, summing to 3.3 min.", "BoltzTraP2, band interpolation and Boltzmann transport, 4 runs (12 atoms, 5 bands): from 2 s (95 irreducible k-points) to 10 s (1,593 irreducible k-points) on 4 vCPUs (Intel Xeon), summing to 17 s.", "Together these used 53 vCPU-minutes."]}}